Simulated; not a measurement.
{"subject": "Diffusion of Al in place of Ti, with one Ti vacancy, along the Σ3 (112)[1-10] symmetric tilt boundary of TiN (rock salt)", "series": ["Vacancies, alone or with a guest, diffusing along the Σ3 (112)[1-10] symmetric tilt boundary of TiN (rock salt), in which the moving element changes", "Diffusion of Al in place of Ti, with one Ti vacancy, along grain boundaries of TiN (rock salt), in which the boundary changes"], "method": "Plane-wave PAW r²SCAN, at a cutoff of 510 eV, with no spin–orbit coupling, zero-point energy, tunnelling or entropy. The periodic cell has 240 sites and one defect, 9.5 Å from its images. Its size is fixed, as are the atoms at its second boundary, 13.4 Å away. The perfect crystal's cell has 128 sites, and meshes that are about as dense. A learned potential proposed the defect's forms and the hops between them, some of several atoms at once, within about 4.5 Å of the boundary. An optimiser of ours then relaxed on r²SCAN's forces the forms that might be lowest, and the forms and saddles of the lowest routes, aiming at 0.03 eV/Å, on 4 k-points and with a Gaussian smearing of 0.25 eV. Those runs had no spin. It passed by those of the host's hops that the potential, corrected by the case's DFT results, put about 0.3 eV or more under their route's top. Each relaxed hop was traced from end to end, in steps that move no atom by more than about 1 Å, so a short one may have no points but its ends and its top. No frequencies were calculated. Each energy is a single point on 24 k-points, with a search for lower electronic states, extrapolated from a smearing of 0.15 eV. There the program solves a few k-points and interpolates to the rest, and the search's trials take a coarser mesh. The other methods are such single points on r²SCAN's deciding structures, on 24 k-points, scaled to their own volume of TiN: PBEsol (480 eV, lengths × 0.9931) and RPBE (480 eV, lengths × 1.01). Lengths, charges and moments are r²SCAN's. A route is a chain of hops that carries Al on without end, at least partly along the named direction, and its migration barrier is its highest point over that defect's lowest form. A guest and its vacancy or extra atom travel together, within about half the cell's width, so routes on which they part are left out. Of the host's atoms only Ti was sent from site to site, so forms and routes with antisites weren't sought, though any that turned up count. They could raise or lower the barrier. Each migration barrier counts from the lowest state in its own cell, so where the boundary binds the mover it can have a higher one than the crystal and still carry more.", "known_errors": "In random cases without a gap, a second search, twice as hard and on another potential, changed the easiest direction's value by 0.03 eV on average (2% of the mean value), and by over 0.1 eV in 4 of 32, and the other direction's by 0.02 eV on average (1% of the mean value), and by over 0.1 eV in 3 of 32. In tests, mostly of metals' grain boundaries, a new search in a cell of about twice the area changed the easiest direction's value by 0.15 eV on average (8% of the mean value), and by over 0.1 eV in 7 of 12, and the other direction's by 0.13 eV on average (6% of the mean value), and by over 0.1 eV in 3 of 11. One ordered boundary or interface at 0 K isn't a real one, which is more disordered and has many routes.", "lab_check": "Too few measurements could be compared to pass or fail our migration barriers in conducting compounds. The mean error of r²SCAN was 1.56 eV for 3 loosely measured activation energies of guests in films of TiN (205% of their size, with all of ours too high). Such measurements disagree widely, and a film may have open gaps between its grains.", "clean_boundary": {"method": "r²SCAN", "crystal": "rock salt", "sigma": 3, "disorientation_deg": 60.0, "energy_J_m2": 2.389, "excess_volume_A": 0.42, "roomiest_hole_radius_A": 1.92, "roomiest_hole_radius_in_the_bulk_A": 1.83, "repeat_in_coincidence_cells": 1, "found_by": "A search of 555 trials on interatomic potentials, ranked by the learned PET-MAD, varied the grains' slide, the boundary's number of atoms and its repeat, at the crystal's composition. r²SCAN relaxed the lowest candidates, and this is the lowest of those that ended soundly, or the simplest that ties with it."}, "in_the_perfect_crystal": [{"defect": "Al in place of Ti, with one Ti vacancy", "searched": {"PET-MAD": {"starts": 20, "forms": 4, "paths": 13}, "r²SCAN": {"forms": 4, "paths": 2}}, "forms": [{"form": "A", "Al": {"neighbours_A": {"N": [1.97, 2.03, 2.06, 2.06, 2.06, 2.06]}, "next_atom_beyond_those_A": 2.99, "Voronoi_volume_A3": 8.5, "from_the_nearest_Ti_site_A": 0.01, "Bader_charge_e": 2.54}, "emptiest_Ti_site_before_it_was_emptied": {"neighbours_A": {"N": [2.12, 2.12, 2.12, 2.12, 2.12, 2.12]}, "next_atom_beyond_those_A": 2.99, "Voronoi_volume_A3": 9.5}, "nearest_atom_to_that_site_now_A": 2.17, "Al_to_that_A": 4.24, "over_the_lowest_form_eV": {"r²SCAN": 0.0}}, {"form": "B", "Al": {"neighbours_A": {"N": [2.0, 2.0, 2.05, 2.05, 2.12, 2.13]}, "next_atom_beyond_those_A": 2.91, "Voronoi_volume_A3": 8.7, "from_the_nearest_Ti_site_A": 0.11, "Bader_charge_e": 2.54}, "emptiest_Ti_site_before_it_was_emptied": {"neighbours_A": {"N": [2.12, 2.12, 2.12, 2.12, 2.12, 2.12]}, "next_atom_beyond_those_A": 2.99, "Voronoi_volume_A3": 9.5}, "nearest_atom_to_that_site_now_A": 2.18, "Al_to_that_A": 2.89, "over_the_lowest_form_eV": {"r²SCAN": 0.23}}], "main_hops": [{"hop": 1, "between_forms": ["B", "B"], "atoms_that_move_A": [["Al", 2.78]], "Al_at_the_top": {"neighbours_A": {"N": [1.75, 1.75]}, "next_atom_beyond_those_A": 2.11, "Voronoi_volume_A3": 10.3, "Bader_charge_e": 2.48}, "top_over_its_two_ends_eV": {"r²SCAN": [2.21, 2.21]}, "top_over_the_lowest_form_eV": {"r²SCAN": 2.44}}, {"hop": 2, "between_forms": ["A", "B"], "atoms_that_move_A": [["Ti", 2.84]], "Ti_at_the_top": {"neighbours_A": {"N": [1.87, 1.87, 2.13, 2.14]}, "next_atom_beyond_those_A": 2.47, "Voronoi_volume_A3": 10.9, "Bader_charge_e": 1.81}, "top_over_its_two_ends_eV": {"r²SCAN": [3.81, 3.58]}, "top_over_the_lowest_form_eV": {"r²SCAN": 3.81}}], "lowest_route_in_any_direction": {"hops_in_a_repeat": 6, "repeat_A": 3.0, "highest_hop": 2, "migration_barrier_eV": {"r²SCAN": 3.81, "PBEsol": 3.94, "RPBE": 3.48}}}], "at_the_boundary": [{"defect": "Al in place of Ti, with one Ti vacancy", "searched": {"PET-MAD": {"starts": 131, "forms": 142, "paths": 1049}, "r²SCAN": {"forms": 28, "paths": 12, "further_tops_looked_at": 12}}, "forms": [{"form": "A", "Al": {"height_A": 1.23, "neighbours_A": {"N": [1.93, 2.0, 2.0, 2.13, 2.13], "Ti": [2.46]}, "next_atom_beyond_those_A": 2.86, "Voronoi_volume_A3": 9.7, "from_the_nearest_Ti_site_A": 0.06, "Bader_charge_e": 2.29}, "emptiest_Ti_site_before_it_was_emptied": {"height_A": 1.25, "neighbours_A": {"N": [2.0, 2.05, 2.05, 2.2, 2.2], "Ti": [2.5]}, "next_atom_beyond_those_A": 2.86, "Voronoi_volume_A3": 10.4}, "nearest_atom_to_that_site_now_A": 2.0, "Al_to_that_A": 5.98, "over_the_lowest_form_eV": {"r²SCAN": 0.0}}, {"form": "B", "Al": {"height_A": 4.46, "neighbours_A": {"N": [1.99, 2.01, 2.01, 2.08, 2.09, 2.09]}, "next_atom_beyond_those_A": 2.93, "Voronoi_volume_A3": 8.5, "from_the_nearest_Ti_site_A": 0.04, "Bader_charge_e": 2.54}, "emptiest_Ti_site_before_it_was_emptied": {"height_A": 1.25, "neighbours_A": {"N": [2.0, 2.05, 2.05, 2.2, 2.2], "Ti": [2.5]}, "next_atom_beyond_those_A": 2.86, "Voronoi_volume_A3": 10.4}, "nearest_atom_to_that_site_now_A": 2.07, "Al_to_that_A": 4.06, "over_the_lowest_form_eV": {"r²SCAN": 0.03}}, {"form": "C", "Al": {"height_A": 1.21, "neighbours_A": {"N": [1.94, 2.0, 2.0, 2.12, 2.12], "Ti": [2.46]}, "next_atom_beyond_those_A": 2.86, "Voronoi_volume_A3": 9.6, "from_the_nearest_Ti_site_A": 0.04, "Bader_charge_e": 2.36}, "emptiest_Ti_site_before_it_was_emptied": {"height_A": 1.25, "neighbours_A": {"N": [2.0, 2.05, 2.05, 2.2, 2.2], "Ti": [2.5]}, "next_atom_beyond_those_A": 2.86, "Voronoi_volume_A3": 10.4}, "nearest_atom_to_that_site_now_A": 2.0, "Al_to_that_A": 3.9, "over_the_lowest_form_eV": {"r²SCAN": 0.03}}, {"form": "D", "Al": {"height_A": 1.24, "neighbours_A": {"N": [1.94, 1.94, 2.0, 2.21, 2.23], "Ti": [2.47]}, "next_atom_beyond_those_A": 2.83, "Voronoi_volume_A3": 9.9, "from_the_nearest_Ti_site_A": 0.12, "Bader_charge_e": 2.2}, "emptiest_Ti_site_before_it_was_emptied": {"height_A": 1.25, "neighbours_A": {"N": [2.0, 2.05, 2.05, 2.2, 2.2], "Ti": [2.5]}, "next_atom_beyond_those_A": 2.86, "Voronoi_volume_A3": 10.4}, "nearest_atom_to_that_site_now_A": 1.99, "Al_to_that_A": 2.98, "over_the_lowest_form_eV": {"r²SCAN": 0.06}}, {"form": "E", "Al": {"height_A": 2.8, "neighbours_A": {"N": [1.95, 2.03, 2.04, 2.05, 2.07, 2.14]}, "next_atom_beyond_those_A": 2.81, "Voronoi_volume_A3": 8.6, "from_the_nearest_Ti_site_A": 0.05, "Bader_charge_e": 2.54}, "emptiest_Ti_site_before_it_was_emptied": {"height_A": 3.7, "neighbours_A": {"N": [2.1, 2.11, 2.11, 2.14, 2.14, 2.2]}, "next_atom_beyond_those_A": 2.87, "Voronoi_volume_A3": 9.7}, "nearest_atom_to_that_site_now_A": 2.14, "Al_to_that_A": 2.96, "over_the_lowest_form_eV": {"r²SCAN": 0.52}}, {"form": "F", "Al": {"height_A": 1.26, "neighbours_A": {"N": [1.95, 1.99, 2.0, 2.01, 2.17]}, "next_atom_beyond_those_A": 2.5, "Voronoi_volume_A3": 9.6, "from_the_nearest_Ti_site_A": 0.11, "Bader_charge_e": 2.22}, "emptiest_Ti_site_before_it_was_emptied": {"height_A": 1.82, "neighbours_A": {"N": [2.04, 2.04, 2.14, 2.14, 2.2, 2.32]}, "next_atom_beyond_those_A": 2.91, "Voronoi_volume_A3": 10.0}, "nearest_atom_to_that_site_now_A": 2.19, "Al_to_that_A": 4.27, "over_the_lowest_form_eV": {"r²SCAN": 1.03}}, {"form": "G", "Al": {"height_A": 2.12, "neighbours_A": {"N": [1.94, 1.96, 2.02, 2.04, 2.06]}, "next_atom_beyond_those_A": 2.83, "Voronoi_volume_A3": 9.5, "from_the_nearest_Ti_site_A": 0.35, "Bader_charge_e": 2.52}, "emptiest_Ti_site_before_it_was_emptied": {"height_A": 4.49, "neighbours_A": {"N": [2.07, 2.11, 2.11, 2.12, 2.12, 2.14]}, "next_atom_beyond_those_A": 2.96, "Voronoi_volume_A3": 9.4}, "nearest_atom_to_that_site_now_A": 2.13, "Al_to_that_A": 2.78, "over_the_lowest_form_eV": {"r²SCAN": 1.09}}, {"form": "H", "Al": {"height_A": 1.26, "neighbours_A": {"N": [1.95, 1.98, 1.98, 2.01, 2.12]}, "next_atom_beyond_those_A": 2.5, "Voronoi_volume_A3": 9.5, "from_the_nearest_Ti_site_A": 0.09, "Bader_charge_e": 2.31}, "emptiest_Ti_site_before_it_was_emptied": {"height_A": 1.25, "neighbours_A": {"N": [2.0, 2.05, 2.05, 2.2, 2.2], "Ti": [2.5]}, "next_atom_beyond_those_A": 2.86, "Voronoi_volume_A3": 10.4}, "nearest_atom_to_that_site_now_A": 1.89, "Al_to_that_A": 3.95, "host_atoms_well_off_their_sites": 1, "over_the_lowest_form_eV": {"r²SCAN": 1.7}}, {"form": "I", "Al": {"height_A": 3.69, "neighbours_A": {"N": [1.99, 2.03, 2.04, 2.08, 2.08, 2.16]}, "next_atom_beyond_those_A": 2.78, "Voronoi_volume_A3": 8.8, "from_the_nearest_Ti_site_A": 0.09, "Bader_charge_e": 2.53}, "emptiest_Ti_site_before_it_was_emptied": {"height_A": 2.79, "neighbours_A": {"N": [1.99, 2.09, 2.09, 2.12, 2.12, 2.14]}, "next_atom_beyond_those_A": 2.86, "Voronoi_volume_A3": 9.2}, "nearest_atom_to_that_site_now_A": 1.99, "Al_to_that_A": 2.92, "over_the_lowest_form_eV": {"r²SCAN": 1.78}}, {"form": "J", "Al": {"height_A": 2.05, "neighbours_A": {"N": [1.92, 1.93, 1.97, 2.07, 2.18]}, "next_atom_beyond_those_A": 2.81, "Voronoi_volume_A3": 9.5, "from_the_nearest_Ti_site_A": 0.37, "Bader_charge_e": 2.52}, "emptiest_Ti_site_before_it_was_emptied": {"height_A": 2.79, "neighbours_A": {"N": [1.99, 2.09, 2.09, 2.12, 2.12, 2.14]}, "next_atom_beyond_those_A": 2.86, "Voronoi_volume_A3": 9.2}, "nearest_atom_to_that_site_now_A": 1.98, "Al_to_that_A": 2.71, "over_the_lowest_form_eV": {"r²SCAN": 1.88}}], "main_hops": [{"hop": 1, "between_forms": ["D", "D"], "atoms_that_move_A": [["Al", 2.95]], "Al_at_the_top": {"height_A": 1.36, "neighbours_A": {"N": [1.77, 1.78]}, "next_atom_beyond_those_A": 2.12, "Voronoi_volume_A3": 10.8, "Bader_charge_e": 2.43}, "top_over_its_two_ends_eV": {"r²SCAN": [1.48, 1.48]}, "top_over_the_lowest_form_eV": {"r²SCAN": 1.54}}, {"hop": 2, "between_forms": ["one that isn't listed", "F"], "atoms_that_move_A": [["Ti", 1.71]], "Ti_at_the_top": {"height_A": 1.02, "neighbours_A": {"N": [1.89, 1.95, 1.96]}, "next_atom_beyond_those_A": 2.58, "Voronoi_volume_A3": 11.5, "Bader_charge_e": 1.87}, "top_over_the_lowest_form_eV": {"r²SCAN": 2.45}}, {"hop": 3, "between_forms": ["H", "F"], "atoms_that_move_A": [["Ti", 1.75]], "Ti_at_the_top": {"height_A": 1.05, "neighbours_A": {"N": [1.92, 1.94, 2.02]}, "next_atom_beyond_those_A": 2.55, "Voronoi_volume_A3": 11.7, "Bader_charge_e": 1.84}, "top_over_its_two_ends_eV": {"r²SCAN": [0.75, 1.43]}, "top_over_the_lowest_form_eV": {"r²SCAN": 2.46}}, {"hop": 4, "between_forms": ["E", "I"], "atoms_that_move_A": [["Al", 2.87]], "Al_at_the_top": {"height_A": 3.41, "neighbours_A": {"N": [1.77, 1.79]}, "next_atom_beyond_those_A": 2.04, "Voronoi_volume_A3": 10.5, "Bader_charge_e": 2.46}, "top_over_its_two_ends_eV": {"r²SCAN": [3.04, 1.77]}, "top_over_the_lowest_form_eV": {"r²SCAN": 3.55}}, {"hop": 5, "between_forms": ["one that isn't listed", "one that isn't listed"], "atoms_that_move_A": [["Ti", 2.92]], "Ti_at_the_top": {"height_A": 3.2, "neighbours_A": {"N": [1.86, 1.87, 1.91, 2.15]}, "next_atom_beyond_those_A": 2.59, "Voronoi_volume_A3": 10.6, "Bader_charge_e": 1.91}, "top_over_the_lowest_form_eV": {"r²SCAN": 4.26}}, {"hop": 6, "between_forms": ["G", "J"], "atoms_that_move_A": [["Ti", 2.98]], "Ti_at_the_top": {"height_A": 3.15, "neighbours_A": {"N": [1.84, 1.86, 1.89, 2.2]}, "next_atom_beyond_those_A": 2.62, "Voronoi_volume_A3": 10.6, "Bader_charge_e": 1.94}, "top_over_its_two_ends_eV": {"r²SCAN": [3.22, 2.42]}, "top_over_the_lowest_form_eV": {"r²SCAN": 4.31}}], "lowest_route_along_[1-10]": {"hops_in_a_repeat": 11, "repeat_A": {"[1-10]": 2.99, "[11-1]": 0.0}, "highest_hop": 3, "migration_barrier_eV": {"r²SCAN": 2.46, "PBEsol": 2.5, "RPBE": 2.03}}, "lowest_route_along_[11-1]": {"hops_in_a_repeat": 15, "repeat_A": {"[1-10]": 2.99, "[11-1]": 7.33}, "highest_hop": 6, "migration_barrier_eV": {"r²SCAN": 4.31, "PBEsol": 4.61, "RPBE": 3.84}}}], "result": {"in the perfect crystal": {"migration_barrier_eV": {"r²SCAN": 3.81, "PBEsol": 3.94, "RPBE": 3.48}}, "along [1-10]": {"migration_barrier_eV": {"r²SCAN": 2.46, "PBEsol": 2.5, "RPBE": 2.03}}, "along [11-1]": {"migration_barrier_eV": {"r²SCAN": 4.31, "PBEsol": 4.61, "RPBE": 3.84}}, "segregation_energy_eV_negative_if_bound": {"r²SCAN": -0.56, "PBEsol": -0.66, "RPBE": -0.45}, "easiest_top_over_the_lowest_state_in_the_perfect_crystal_eV": {"r²SCAN": 1.89, "PBEsol": 1.84, "RPBE": 1.57}, "easiest_direction_less_the_perfect_crystal_eV": {"r²SCAN": -1.36, "PBEsol": -1.44, "RPBE": -1.45}, "agreement": "The methods agree on the sign. In r²SCAN, PBEsol and RPBE the migration barrier is lower along the boundary. They span 0.09 eV, or 6% of the largest.", "with_the_segregation_energy_counted": {"about": "That difference plus the segregation energy is the change in the activation energy of the flux that this defect carries, while it's dilute and in equilibrium with the perfect crystal. A strongly bound one soon fills its sites, and then gains less. Another defect may carry more.", "easiest_direction_less_the_perfect_crystal_eV": {"r²SCAN": -1.92, "PBEsol": -2.1, "RPBE": -1.9}, "agreement": "The methods agree on the sign. In r²SCAN, PBEsol and RPBE that flux has a lower activation energy along the boundary. They span 0.20 eV, or 10% of the largest."}, "log10_rates": {"about": "The common logarithm of (kT/h) exp(−E/kT), per second, with that migration barrier as E. The prefactor is assumed, and entropies and correlation are left out, so it may be off by a few powers of ten. It's for a defect that is already there.", "at_100_C": {"easiest direction": {"r²SCAN": -20.3, "PBEsol": -20.9, "RPBE": -14.5, "spread": 6.4}, "perfect crystal": {"r²SCAN": -38.6, "PBEsol": -40.3, "RPBE": -34.1, "spread": 6.2}}, "at_400_C": {"easiest direction": {"r²SCAN": -5.3, "PBEsol": -5.6, "RPBE": -2.1, "spread": 3.5}, "perfect crystal": {"r²SCAN": -15.4, "PBEsol": -16.4, "RPBE": -12.9, "spread": 3.5}}}}, "structures": {"of": "Al in place of Ti, with one Ti vacancy, at the boundary, relaxed in r²SCAN", "cell_A": [[5.9852, 7.3304, 0.0], [-5.9852, 7.3304, 0.0], [0.0, 0.0, 26.7566]], "boundary_at_z_A": 13.38, "symbols": "N N N N N N N N N N N N N N N N N N N N Ti Ti Ti Ti Ti Ti Ti Ti Ti Ti Ti Ti Ti Ti Ti Ti Ti Ti Ti Ti N N N N N N N N N N N N N N N N N N N N N N N N N N N N N N N N N N N N N N N N N N N N N N N N N N N N N N N N N N N N N N N N N N N N N N N N N N N N N N N N N N N N N N N N N N N N N N N N N N N N Ti Ti Ti Ti Ti Ti Ti Ti Ti Ti Ti Ti Ti Ti Ti Ti Ti Ti Ti Ti Ti Ti Ti Ti Ti Ti Ti Ti Ti Ti Ti Ti Ti Ti Ti Ti Ti Ti Ti Ti Ti Ti Ti Ti Ti Ti Ti Ti Ti Ti Ti Ti Ti Ti Ti Ti Ti Ti Ti Ti Ti Ti Ti Ti Ti Ti Ti Ti Ti Ti Ti Ti Ti Ti Ti Ti Ti Ti Ti Ti Ti Ti Ti Ti Ti Ti Ti Ti Ti Ti Ti Ti Ti Ti Ti Ti Ti Ti Al", "lowest_form_A": [[-2.24, 7.58, 0.0], [-0.75, 12.22, 1.2], [-2.24, 9.83, 1.9], [-2.24, 9.83, 24.85], [-0.75, 12.22, 25.56], [0.75, 0.25, 0.0], [2.24, 4.88, 1.2], [0.75, 2.5, 1.9], [0.75, 2.5, 24.85], [2.24, 4.88, 25.56], [0.75, 7.58, 0.0], [2.24, 12.22, 1.2], [0.75, 9.83, 1.9], [0.75, 9.83, 24.85], [2.24, 12.22, 25.56], [3.74, 7.58, 0.0], [5.24, 12.22, 1.2], [3.74, 9.83, 1.9], [3.74, 9.83, 24.85], [5.24, 12.22, 25.56], [-2.24, 11.2, 0.0], [-0.75, 8.59, 1.25], [-2.24, 13.46, 1.82], [-2.24, 13.46, 24.94], [-0.75, 8.59, 25.5], [0.75, 3.87, 0.0], [2.24, 1.26, 1.25], [0.75, 6.13, 1.82], [0.75, 6.13, 24.94], [2.24, 1.26, 25.5], [0.75, 11.2, 0.0], [2.24, 8.59, 1.25], [0.75, 13.46, 1.82], [0.75, 13.46, 24.94], [2.24, 8.59, 25.5], [3.74, 11.2, 0.0], [5.24, 8.59, 1.25], [3.74, 13.46, 1.82], [3.74, 13.46, 24.94], [5.24, 8.59, 25.5], [-0.75, 14.65, 2.8], [-2.24, 12.24, 3.66], [-0.75, 9.78, 4.56], [-2.24, 14.66, 5.42], [-0.75, 12.22, 6.25], [-2.24, 9.76, 7.14], [-0.76, 7.31, 8.01], [-2.24, 12.2, 8.84], [-0.76, 9.74, 9.73], [-2.24, 7.35, 10.59], [-0.77, 12.17, 11.48], [-2.24, 9.76, 12.18], [-0.79, 14.39, 13.32], [-2.24, 9.81, 14.58], [-0.76, 12.18, 15.26], [-2.25, 7.32, 16.05], [-0.75, 9.77, 17.01], [-2.25, 12.23, 17.91], [-0.75, 7.34, 18.74], [-2.24, 9.78, 19.6], [-0.75, 12.24, 20.5], [-2.24, 14.67, 21.34], [-0.75, 9.79, 22.2], [-2.24, 12.24, 23.1], [-0.75, 14.65, 23.95], [2.24, 7.32, 2.8], [0.75, 4.9, 3.66], [2.24, 2.45, 4.56], [0.74, 7.32, 5.42], [2.24, 4.89, 6.25], [0.75, 2.42, 7.16], [2.25, -0.02, 8.01], [0.74, 4.87, 8.86], [2.25, 2.4, 9.73], [0.76, -0.01, 10.62], [2.27, 4.84, 11.48], [0.77, 2.4, 12.18], [2.28, 7.06, 13.32], [0.74, 2.48, 14.56], [2.25, 4.85, 15.26], [0.74, 0.04, 16.15], [2.24, 2.44, 17.01], [0.74, 4.91, 17.9], [2.25, 0.01, 18.74], [0.75, 2.45, 19.6], [2.24, 4.91, 20.5], [0.75, 7.34, 21.34], [2.24, 2.46, 22.2], [0.75, 4.92, 23.1], [2.24, 7.32, 23.95], [2.24, 14.64, 2.8], [0.75, 12.24, 3.66], [2.24, 9.77, 4.56], [0.75, 14.65, 5.42], [2.25, 12.22, 6.27], [0.75, 9.76, 7.16], [2.24, 7.32, 8.01], [0.76, 12.2, 8.86], [2.24, 9.73, 9.76], [0.73, 7.32, 10.62], [2.19, 12.1, 11.49], [0.72, 9.74, 12.18], [2.15, 14.55, 13.42], [0.75, 9.81, 14.56], [2.24, 12.21, 15.19], [0.75, 7.37, 16.15], [2.25, 9.79, 17.0], [0.75, 12.24, 17.9], [2.24, 7.35, 18.76], [0.75, 9.78, 19.6], [2.25, 12.24, 20.49], [0.75, 14.67, 21.34], [2.24, 9.79, 22.2], [0.75, 12.24, 23.1], [2.24, 14.65, 23.95], [5.24, 14.64, 2.8], [3.74, 12.23, 3.67], [5.24, 9.77, 4.56], [3.74, 14.65, 5.42], [5.23, 12.22, 6.27], [3.74, 9.76, 7.16], [5.24, 7.32, 8.01], [3.74, 12.18, 8.89], [5.23, 9.73, 9.76], [3.74, 7.26, 10.66], [5.28, 12.1, 11.49], [3.74, 9.75, 12.19], [5.33, 14.55, 13.42], [3.74, 9.8, 14.57], [5.23, 12.21, 15.19], [3.74, 7.37, 16.16], [5.23, 9.79, 17.0], [3.74, 12.23, 17.87], [5.24, 7.35, 18.76], [3.74, 9.79, 19.6], [5.24, 12.24, 20.49], [3.74, 14.67, 21.34], [5.24, 9.79, 22.2], [3.74, 12.24, 23.1], [5.24, 14.65, 23.95], [-0.75, 11.0, 2.79], [-2.24, 8.55, 3.7], [-0.75, 13.46, 4.5], [-2.24, 10.98, 5.44], [-0.75, 8.55, 6.27], [-2.25, 13.42, 7.14], [-0.75, 10.99, 7.96], [-2.25, 8.59, 8.87], [-0.73, 13.4, 9.69], [-2.25, 10.95, 10.59], [-0.79, 8.4, 11.69], [-0.76, 10.81, 13.37], [-2.24, 13.44, 14.61], [-0.73, 8.55, 15.16], [-2.25, 11.02, 16.15], [-0.75, 13.46, 17.06], [-2.25, 8.57, 17.85], [-0.75, 11.01, 18.77], [-2.25, 13.44, 19.62], [-0.75, 8.57, 20.48], [-2.24, 11.0, 21.32], [-0.75, 13.47, 22.26], [-2.24, 8.56, 23.06], [-0.75, 11.01, 23.97], [2.25, 3.67, 2.79], [0.75, 1.23, 3.7], [2.24, 6.13, 4.5], [0.74, 3.66, 5.42], [2.24, 1.22, 6.27], [0.75, 6.08, 7.14], [2.24, 3.66, 7.96], [0.77, 1.16, 8.92], [2.22, 6.07, 9.69], [0.77, 3.57, 10.58], [2.28, 1.07, 11.69], [0.7, 6.0, 12.12], [2.26, 3.48, 13.37], [0.77, 6.09, 14.6], [2.22, 1.22, 15.16], [0.75, 3.68, 16.15], [2.24, 6.12, 17.06], [0.75, 1.22, 17.86], [2.24, 3.68, 18.77], [0.74, 6.11, 19.62], [2.25, 1.24, 20.48], [0.75, 3.68, 21.33], [2.24, 6.14, 22.26], [0.75, 1.24, 23.05], [2.25, 3.68, 23.97], [2.25, 11.0, 2.79], [0.75, 8.56, 3.7], [2.25, 13.46, 4.5], [0.76, 10.99, 5.42], [2.24, 8.54, 6.29], [0.74, 13.41, 7.14], [2.24, 10.99, 8.02], [0.72, 8.49, 8.92], [2.3, 13.42, 9.78], [0.72, 10.9, 10.58], [2.22, 8.5, 11.61], [0.79, 13.34, 12.12], [2.21, 10.8, 13.37], [0.72, 13.42, 14.6], [2.25, 8.58, 15.22], [0.74, 11.01, 16.15], [2.26, 13.46, 17.0], [0.74, 8.55, 17.86], [2.24, 11.02, 18.76], [0.75, 13.44, 19.62], [2.24, 8.58, 20.48], [0.75, 11.01, 21.33], [2.25, 13.47, 22.25], [0.75, 8.56, 23.05], [2.25, 11.01, 23.97], [5.24, 11.0, 2.79], [3.74, 8.56, 3.7], [5.23, 13.46, 4.5], [3.74, 10.98, 5.45], [5.24, 8.54, 6.29], [3.74, 13.42, 7.17], [5.24, 10.98, 8.02], [3.74, 8.56, 8.89], [5.18, 13.42, 9.78], [3.74, 11.05, 10.7], [5.25, 8.5, 11.61], [5.27, 10.8, 13.37], [3.74, 13.55, 14.28], [5.22, 8.58, 15.22], [3.74, 11.07, 16.09], [5.21, 13.46, 16.99], [3.74, 8.56, 17.85], [5.23, 11.02, 18.76], [3.74, 13.44, 19.6], [5.24, 8.58, 20.48], [3.74, 11.01, 21.33], [5.24, 13.47, 22.25], [3.74, 8.56, 23.05], [5.24, 11.01, 23.97], [-2.24, 13.35, 12.15]], "top_of_the_easiest_route_A": [[-2.24, 7.58, 0.0], [-0.75, 12.22, 1.2], [-2.24, 9.83, 1.9], [-2.24, 9.83, 24.85], [-0.75, 12.22, 25.56], [0.75, 0.25, 0.0], [2.24, 4.88, 1.2], [0.75, 2.5, 1.9], [0.75, 2.5, 24.85], [2.24, 4.88, 25.56], [0.75, 7.58, 0.0], [2.24, 12.22, 1.2], [0.75, 9.83, 1.9], [0.75, 9.83, 24.85], [2.24, 12.22, 25.56], [3.74, 7.58, 0.0], [5.24, 12.22, 1.2], [3.74, 9.83, 1.9], [3.74, 9.83, 24.85], [5.24, 12.22, 25.56], [-2.24, 11.2, 0.0], [-0.75, 8.59, 1.25], [-2.24, 13.46, 1.82], [-2.24, 13.46, 24.94], [-0.75, 8.59, 25.5], [0.75, 3.87, 0.0], [2.24, 1.26, 1.25], [0.75, 6.13, 1.82], [0.75, 6.13, 24.94], [2.24, 1.26, 25.5], [0.75, 11.2, 0.0], [2.24, 8.59, 1.25], [0.75, 13.46, 1.82], [0.75, 13.46, 24.94], [2.24, 8.59, 25.5], [3.74, 11.2, 0.0], [5.24, 8.59, 1.25], [3.74, 13.46, 1.82], [3.74, 13.46, 24.94], [5.24, 8.59, 25.5], [-0.74, 14.64, 2.8], [-2.24, 12.23, 3.65], [-0.74, 9.76, 4.54], [-2.23, 14.63, 5.4], [-0.73, 12.2, 6.23], [-2.23, 9.73, 7.13], [-0.73, 7.28, 7.97], [-2.22, 12.16, 8.82], [-0.72, 9.71, 9.72], [-2.22, 7.3, 10.57], [-0.74, 12.14, 11.45], [-2.21, 9.73, 12.18], [-0.75, 14.35, 13.26], [-2.29, 9.85, 14.59], [-0.76, 12.22, 15.27], [-2.28, 7.38, 16.19], [-0.79, 9.83, 17.07], [-2.27, 12.27, 17.91], [-0.77, 7.37, 18.79], [-2.27, 9.81, 19.63], [-0.76, 12.26, 20.52], [-2.25, 14.68, 21.35], [-0.76, 9.81, 22.21], [-2.25, 12.26, 23.11], [-0.75, 14.66, 23.96], [2.25, 7.31, 2.8], [0.76, 4.89, 3.65], [2.25, 2.43, 4.54], [0.76, 7.3, 5.4], [2.26, 4.87, 6.23], [0.77, 2.4, 7.13], [2.26, -0.04, 7.96], [0.77, 4.83, 8.82], [2.27, 2.38, 9.72], [0.78, -0.04, 10.58], [2.29, 4.79, 11.45], [0.77, 2.38, 12.17], [2.4, 6.98, 13.07], [0.74, 2.53, 14.57], [2.22, 5.01, 15.22], [0.73, 0.05, 16.16], [2.21, 2.5, 17.02], [0.73, 4.93, 17.89], [2.22, 0.04, 18.79], [0.73, 2.48, 19.61], [2.23, 4.93, 20.5], [0.74, 7.36, 21.36], [2.23, 2.48, 22.21], [0.74, 4.92, 23.11], [2.24, 7.33, 23.96], [2.25, 14.64, 2.8], [0.76, 12.23, 3.65], [2.25, 9.76, 4.55], [0.76, 14.63, 5.4], [2.26, 12.19, 6.24], [0.76, 9.73, 7.13], [2.27, 7.29, 7.97], [0.77, 12.16, 8.83], [2.28, 9.69, 9.72], [0.77, 7.27, 10.56], [2.28, 12.1, 11.46], [0.78, 9.71, 12.18], [2.26, 14.38, 13.33], [0.67, 9.7, 14.61], [2.23, 12.18, 15.28], [0.65, 7.39, 16.31], [2.22, 9.85, 17.13], [0.73, 12.24, 17.93], [2.22, 7.37, 18.78], [0.73, 9.82, 19.65], [2.23, 12.26, 20.54], [0.74, 14.69, 21.36], [2.24, 9.8, 22.21], [0.74, 12.26, 23.12], [2.24, 14.66, 23.96], [5.24, 14.64, 2.8], [3.75, 12.22, 3.65], [5.25, 9.76, 4.55], [3.75, 14.64, 5.4], [5.25, 12.2, 6.23], [3.76, 9.73, 7.13], [5.26, 7.29, 7.97], [3.76, 12.16, 8.82], [5.25, 9.69, 9.72], [3.78, 7.22, 10.6], [5.25, 12.08, 11.48], [3.76, 9.7, 12.19], [5.36, 14.4, 13.31], [3.82, 9.86, 14.58], [5.16, 12.22, 15.33], [3.76, 7.36, 16.17], [5.22, 9.81, 17.02], [3.71, 12.25, 17.94], [5.22, 7.38, 18.77], [3.72, 9.81, 19.63], [5.22, 12.26, 20.51], [3.72, 14.69, 21.36], [5.23, 9.8, 22.21], [3.74, 12.26, 23.12], [5.23, 14.66, 23.96], [-0.74, 11.0, 2.78], [-2.24, 8.54, 3.7], [-0.74, 13.44, 4.49], [-2.23, 10.97, 5.41], [-0.73, 8.54, 6.25], [-2.23, 13.38, 7.12], [-0.73, 10.96, 7.96], [-2.22, 8.49, 8.88], [-0.72, 13.38, 9.65], [-2.22, 10.92, 10.56], [-0.72, 8.48, 11.54], [-0.76, 10.76, 13.36], [-2.21, 13.5, 14.61], [-0.85, 8.71, 15.41], [-2.26, 11.1, 16.17], [-0.73, 13.46, 17.09], [-2.28, 8.56, 17.91], [-0.78, 11.02, 18.78], [-2.26, 13.47, 19.63], [-0.76, 8.59, 20.52], [-2.26, 11.03, 21.35], [-0.76, 13.49, 22.28], [-2.25, 8.58, 23.06], [-0.75, 11.01, 23.97], [2.25, 3.67, 2.78], [0.76, 1.21, 3.69], [2.26, 6.11, 4.49], [0.76, 3.64, 5.4], [2.26, 1.2, 6.26], [0.76, 6.06, 7.11], [2.26, 3.63, 7.96], [0.78, 1.15, 8.89], [2.26, 6.04, 9.64], [0.75, 3.58, 10.58], [2.28, 1.15, 11.58], [0.76, 6.0, 12.07], [2.28, 3.48, 13.36], [2.2, 1.3, 15.26], [0.71, 3.86, 16.06], [2.22, 6.21, 17.02], [0.72, 1.25, 17.87], [2.21, 3.71, 18.75], [0.72, 6.14, 19.62], [2.23, 1.28, 20.49], [0.74, 3.7, 21.34], [2.23, 6.15, 22.26], [0.74, 1.24, 23.06], [2.24, 3.68, 23.97], [2.25, 11.0, 2.78], [0.76, 8.54, 3.7], [2.26, 13.44, 4.48], [0.76, 10.97, 5.4], [2.26, 8.52, 6.26], [0.77, 13.39, 7.11], [2.26, 10.94, 7.98], [0.76, 8.48, 8.88], [2.27, 13.39, 9.67], [0.8, 10.92, 10.59], [2.29, 8.46, 11.49], [0.81, 13.34, 12.1], [2.24, 10.61, 13.48], [0.74, 13.44, 14.61], [1.05, 7.13, 14.43], [0.76, 10.98, 16.14], [2.23, 13.47, 17.08], [0.78, 8.63, 17.91], [2.23, 11.07, 18.83], [0.73, 13.48, 19.65], [2.23, 8.59, 20.5], [0.74, 11.02, 21.36], [2.24, 13.47, 22.26], [0.74, 8.57, 23.07], [2.24, 11.01, 23.98], [5.24, 11.0, 2.78], [3.75, 8.55, 3.69], [5.24, 13.44, 4.49], [3.75, 10.96, 5.42], [5.25, 8.52, 6.26], [3.76, 13.4, 7.11], [5.26, 10.95, 7.96], [3.77, 8.52, 8.84], [5.26, 13.37, 9.68], [3.76, 10.93, 10.6], [5.29, 8.44, 11.59], [3.77, 13.35, 12.12], [5.23, 10.76, 13.34], [3.75, 13.42, 14.65], [5.18, 8.66, 15.3], [3.65, 10.95, 16.16], [5.2, 13.46, 17.07], [3.68, 8.56, 17.85], [5.21, 11.02, 18.76], [3.71, 13.46, 19.67], [5.22, 8.59, 20.49], [3.74, 11.03, 21.36], [5.24, 13.48, 22.27], [3.73, 8.58, 23.06], [5.23, 11.01, 23.97], [-2.2, 13.31, 12.1]]}, "run_times": ["search for forms and paths on the learned potential PET-MAD (239 atoms): 15,139 s on 16 vCPUs (AMD EPYC).", "r²SCAN relaxations of forms, paths and saddles in the DFT code, 44 runs (239 atoms): 333 to 2,790 s each on 16 vCPUs (AMD EPYC, Intel Xeon).", "search for forms and paths on the learned potential PET-MAD, 10 runs (127 to 239 atoms): 4 to 1,022 s each on 8 vCPUs (AMD EPYC, Intel Xeon).", "r²SCAN single point, with a search for lower electronic states, in the DFT code, 21 runs (127 to 240 atoms): 30 to 82 s each on one H200.", "PBEsol stresses of the perfect crystal, for its lattice, in the DFT code (2 atoms): 5 s on 16 vCPUs (AMD EPYC).", "PBEsol single point, with a search for lower electronic states, in the DFT code, 8 runs (127 to 239 atoms): 25 to 41 s each on one H200.", "RPBE stresses of the perfect crystal, for its lattice, in the DFT code (2 atoms): 5 s on 16 vCPUs (AMD EPYC).", "RPBE single point, with a search for lower electronic states, in the DFT code, 8 runs (127 to 239 atoms): 19 to 54 s each on one H200.", "r²SCAN single point, with a search for lower electronic states, in the DFT code, in which at least one calculation stopped for want of memory (240 atoms): 1,612 s on 16 vCPUs (AMD EPYC).", "PBEsol single point, with a search for lower electronic states, in the DFT code, 2 runs (128 to 240 atoms): 151 to 1,224 s each on 16 vCPUs (AMD EPYC).", "RPBE single point, with a search for lower electronic states, in the DFT code, 2 runs (128 to 240 atoms): 141 to 1,173 s each on 16 vCPUs (AMD EPYC).", "r²SCAN relaxations of forms, paths and saddles in the DFT code, 4 runs (127 atoms): 228 to 724 s each on 8 vCPUs (AMD EPYC).", "r²SCAN single point, with a search for lower electronic states, in the DFT code (128 atoms): 316 s on 16 vCPUs (AMD EPYC)."]}